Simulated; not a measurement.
{"material": "Pm-3n Nb₃Sn(110) on F-43m BP(110)", "family": "metals on semiconductors and insulators", "design": {"substrate": "BP", "film": "Nb3Sn", "fit": 1}, "method": "One abrupt interface between two stoichiometric slabs in vacuum, at 0 K, with the film strained to the substrate. Indices are on the axes of each space group's standard setting. Each crystal was relaxed beforehand in r²SCAN+rVV10 in VASP. The learned potential PET-MAD ranked its faces and endings, and with D3 chose the arrangement, and but for magnetic metals and some other magnets set the film's thinning and inner displacements and each slab's far face, which DFT holds as they are. r²SCAN+rVV10 in our DFT code (PAW, 480 eV, dipole correction) relaxed up to 6 Å on each side of the interface, and the same atoms of each slab alone, for up to three pairs of endings. The values are those of the pair with the highest work of separation less the cost of its two cuts, which is the potential's less what the bare slabs gain in DFT. Band edges are those of the unstrained bulk crystals in HSE06, plus any spin–orbit shift from r²SCAN in VASP, lined up by the atoms' potentials in each slab's middle, and followed to the interface along any field there.", "check_against_measurements": {"summary": "The barriers were compared with published measurements on 249 pairs, whatever face was measured and with a pair's two barriers related by its measured gap, and were 0.45 eV off for electrons and 0.53 for holes (root mean square), with the largest misses on wide gaps. Their differences between two substrates under one metal beat predicting none, though for electrons only narrowly without the gaps of over 5 eV, but those between two metals on one substrate didn't: they were 0.44 eV off against 0.38, though 70% of those measured at 0.2 eV or more had the right sign. The works were compared with those of 62 pairs, mostly from liquid drops on ceramics or glass and then raised by 28% (the median by which the solid metals' calculated surface energies exceed their liquids' measured surface tensions), and were 0.76 J/m² too high on average, most of all on nitrides, SiC and diamond, and their differences were worse than predicting none (1.04 against 0.54 J/m²). The dipole is unchecked. Where two metals' barriers were calculated to differ by 0.65 eV or more, the measured difference was typically a third of that, so a ranking of metals is the calculation's, and may not hold in real contacts. The 25 electron barriers that were calculated at 0.6 eV or less, with 1.5 eV or more for holes, were 0.5 eV too low on average. About a fifth of the library was added after this comparison: most of its magnets, ordered alloys and semimetals, every crystal of over 24 atoms, and those with Pr, Nd or a noble gas. Eleven electron barriers with those metals, seven of them Cr's, were then 0.77 eV off, or 0.43 without Cr on BN, which was 2.2 eV too low. Three more were stopped unfinished.", "properties": {"electron barrier": {"bar": "missed, with an error in a change of substrate of 0.63 eV, against a bar of 0.40 and 1.31 for predicting no change", "least_change_taken_as_resolved": "0.65 eV"}, "hole barrier": {"bar": "missed, with an error in a change of substrate of 0.80 eV, against a bar of 0.40 and 1.71 for predicting no change", "least_change_taken_as_resolved": "0.8 eV"}}, "failed": {"a barrier's change between two metals on one substrate": "an error of 0.44 eV, against a bar of 0.40 and 0.38 for predicting no change", "work of separation": "an error in a change of 1.04 J/m², against a bar of 0.45 and 0.54 for predicting no change"}}, "known_limit": "Against measurements of liquid metals on crystals with a gap, this method's works of separation did worse than predicting no change. They are those of ideal, clean faces, and can be many times the measured ones, above all on diamond, SiC and nitrides. Our DFT code often warns that a k-mesh, which is shifted off Γ, lacks the crystal's symmetry. For 107 bulk crystals with that warning, the HSE06 gaps were within 0.1 eV of VASP's. Its effect on the slabs is untested.", "warnings": ["Nothing tests how far the two crystals would react in time, or whether this interface could be grown. Other faces, endings or oxygen contents can give very different values."], "caution": "Some of these results are doubtful; see the notes after them.", "substrate": {"formula": "BP", "space_group": "F-43m", "lattice_lengths_A": [4.527, 4.527, 4.527], "face": "(110)", "cells_in_the_ending": 1, "outer_planes_before_relaxing": "BP, BP at 1.6 Å", "on_the_relaxed_bare_face": "each element's outermost atom lies at a depth of 0.0 Å for P and 0.5 Å for B", "hse06_gap_eV": 1.95, "r2scan_rvv10_gap_without_spin_orbit_coupling_eV": 1.38, "spin_orbit_coupling_included": false, "bare_ionisation_energy_eV": 6.09, "bare_electron_affinity_eV": 4.14}, "film": {"formula": "Nb3Sn", "space_group": "Pm-3n", "lattice_lengths_A": [5.291, 5.291, 5.291], "face": "(110)", "cells_in_the_ending": 1, "outer_planes_before_relaxing": "Nb₂, Nb₂ at 0.9 Å, Nb₂ at 1.9 Å, Sn₂ at 2.8 Å", "on_the_relaxed_bare_face": "each element's outermost atom lies at a depth of 0.0 Å for Nb and 2.7 Å for Sn", "note": "The lattice lengths are the unstrained crystal's, and the bare levels the strained film's.", "bare_work_function_eV": 3.62}, "fit": "1 cell of Nb₃Sn(110) on 3 of BP(110), with [001] along [1-1-2], in 43.5 Å² and 116 atoms; the film is strained by +4.8% and +4.8% in the plane and −4.1% along its normal", "values": {"electron_barrier_eV": 0.58, "hole_barrier_eV": 1.37, "work_of_separation_J_per_m2": 4.33, "shortest_distance_across_A": 2.24, "interface_dipole_eV": -1.1}, "standard_errors": {}, "definitions": {"electron_barrier_eV": "The substrate's conduction edge less the Fermi level.", "hole_barrier_eV": "The Fermi level less the substrate's valence edge.", "work_of_separation_J_per_m2": "The energy to part the interface into two relaxed slabs, with the film still strained.", "shortest_distance_across_A": "The shortest distance between an atom of the substrate and one of the film.", "interface_dipole_eV": "How far joining raises the film's levels against the substrate's, from where a common vacuum level puts them."}, "search": ["the learned potential PET-MAD, with D3's dispersion, relaxed 32 placings of 3 pairs of endings, and has a work of separation of 4.64 J/m² for this one", "BP ends, before relaxing and in one cell of its face, in BP, BP at 1.6 Å", "Nb₃Sn ends, before relaxing and in one cell of its face, in Nb₂, Nb₂ at 0.9 Å, Nb₂ at 1.9 Å, Sn₂ at 2.8 Å"], "other_endings": [], "bonding": "shortest distance across 2.24 Å (Nb–B, the film's atom first); contacts within 1.17 times their covalent radii and 0.7 Å of both atoms' shortest: Nb–B 23.0 per nm² at 2.24–2.77 Å, Nb–P 25.3 per nm² at 2.38–3.01 Å", "structure": {"cell_A": [[3.201, 4.527, 0.0], [-6.402, 4.527, 0.0], [0.0, 0.0, 50.4]], "symbols": "B P B P B P B P B P B P B P B P B P B P B P B P B P B P B P B P B P B P B P B P B P B P B P B P B P B P B P B P B P B P B P B P B P B P B P B P B P B P B P B P B P B P Sn Sn Nb Nb Nb Nb Nb Nb Sn Sn Nb Nb Nb Nb Nb Nb Sn Sn Nb Nb Nb Nb Nb Nb Sn Sn Nb Nb Nb Nb Nb Nb", "substrate_atoms": 84, "positions_from_the_learned_potential_A": [[-1.6, 6.56, 8.08], [-3.2, 5.61, 7.61], [-3.2, 4.53, 9.33], [-4.8, 3.43, 9.35], [-1.6, 6.79, 10.96], [-3.2, 5.66, 10.95], [-3.2, 4.53, 12.55], [-1.6, 7.92, 12.55], [-1.6, 6.79, 14.15], [-3.2, 5.66, 14.15], [-3.2, 4.53, 15.75], [-4.8, 3.4, 15.75], [-1.6, 6.79, 17.35], [-3.2, 5.66, 17.35], [-3.2, 4.53, 18.95], [-4.8, 3.4, 18.95], [-1.6, 6.79, 20.56], [-3.2, 5.66, 20.56], [-3.2, 4.53, 22.16], [-4.8, 3.4, 22.16], [-1.6, 6.79, 23.76], [-3.2, 5.66, 23.75], [-3.2, 4.51, 25.33], [-1.61, 7.92, 25.36], [-1.61, 6.77, 26.97], [-3.2, 5.64, 26.93], [-3.19, 4.42, 28.46], [-1.66, 7.95, 28.62], [-4.8, 6.56, 8.08], [0.0, 1.09, 7.61], [0.0, 0.0, 9.33], [1.6, 3.43, 9.35], [-4.8, 6.79, 10.96], [0.0, 1.13, 10.95], [0.0, 0.0, 12.55], [1.6, 3.4, 12.55], [1.6, 2.26, 14.15], [-0.0, 1.13, 14.15], [0.0, 0.0, 15.75], [1.6, 3.4, 15.75], [1.6, 2.26, 17.35], [-0.0, 1.13, 17.35], [0.0, 0.0, 18.95], [1.6, 3.4, 18.95], [1.6, 2.26, 20.56], [-0.0, 1.13, 20.56], [0.0, 0.0, 22.16], [1.6, 3.4, 22.16], [-4.8, 6.79, 23.76], [0.0, 1.13, 23.75], [-6.39, 4.53, 25.34], [1.61, 3.4, 25.36], [-4.79, 6.77, 26.96], [-0.01, 1.16, 26.92], [-0.06, 0.09, 28.53], [1.64, 3.49, 28.56], [-1.6, 2.03, 8.08], [0.0, 5.61, 7.61], [0.0, 4.53, 9.33], [-1.6, 3.43, 9.35], [-1.6, 2.26, 10.96], [0.0, 5.66, 10.95], [-0.0, 4.53, 12.55], [-1.6, 3.4, 12.55], [-1.6, 2.26, 14.15], [-0.0, 5.66, 14.15], [-0.0, 4.53, 15.75], [-1.6, 3.4, 15.75], [-1.6, 2.26, 17.35], [-0.0, 5.66, 17.35], [-0.0, 4.53, 18.95], [-1.6, 3.4, 18.95], [-1.6, 2.26, 20.56], [-0.0, 5.66, 20.56], [-0.0, 4.53, 22.16], [-1.6, 3.4, 22.16], [-1.6, 2.26, 23.75], [0.0, 5.66, 23.75], [-0.01, 4.52, 25.33], [-1.61, 3.4, 25.34], [-1.6, 2.26, 26.92], [-0.0, 5.66, 26.92], [0.04, 4.5, 28.45], [-1.65, 3.19, 28.67], [2.43, 3.5, 42.79], [-2.31, 3.45, 42.79], [0.09, 1.77, 41.97], [0.04, 5.19, 41.96], [-4.74, 3.47, 41.02], [-3.14, 5.74, 41.03], [-1.44, 2.83, 40.16], [1.56, 4.1, 40.15], [-0.75, 5.74, 39.25], [-5.53, 5.72, 39.25], [-3.16, 4.05, 38.49], [-3.11, 7.41, 38.49], [-1.54, 1.21, 37.48], [0.07, 3.47, 37.48], [-4.71, 5.15, 36.53], [-1.56, 6.32, 36.53], [-3.94, 7.99, 35.69], [-2.34, 3.47, 35.69], [0.04, 1.79, 34.84], [0.09, 5.14, 34.85], [-4.73, 3.45, 33.89], [-3.13, 5.73, 33.9], [-1.56, 2.87, 32.93], [1.69, 4.06, 32.93], [-0.77, 5.74, 32.18], [-5.49, 5.7, 32.2], [-3.24, 3.97, 30.95], [-3.06, 7.44, 31.07], [-1.48, 1.17, 30.35], [0.07, 3.47, 30.56], [-4.79, 5.77, 29.49], [-1.56, 5.7, 29.47]], "relaxed_positions_A": [[-1.6, 6.56, 8.08], [-3.2, 5.61, 7.61], [-3.2, 4.53, 9.33], [-4.8, 3.43, 9.35], [-1.6, 6.79, 10.96], [-3.2, 5.66, 10.95], [-3.2, 4.53, 12.55], [-1.6, 7.92, 12.55], [-1.6, 6.79, 14.15], [-3.2, 5.66, 14.15], [-3.2, 4.53, 15.75], [-4.8, 3.4, 15.75], [-1.6, 6.79, 17.35], [-3.2, 5.66, 17.35], [-3.2, 4.53, 18.95], [-4.8, 3.4, 18.95], [-1.6, 6.79, 20.56], [-3.2, 5.66, 20.56], [-3.2, 4.53, 22.16], [-4.8, 3.4, 22.16], [-1.6, 6.78, 23.76], [-3.21, 5.65, 23.76], [-3.21, 4.51, 25.34], [-1.61, 7.91, 25.38], [-1.62, 6.78, 26.99], [-3.2, 5.61, 26.97], [-3.2, 4.41, 28.51], [-1.68, 7.93, 28.67], [-4.8, 6.56, 8.08], [0.0, 1.09, 7.61], [0.0, 0.0, 9.33], [1.6, 3.43, 9.35], [-4.8, 6.79, 10.96], [0.0, 1.13, 10.95], [0.0, 0.0, 12.55], [1.6, 3.4, 12.55], [1.6, 2.26, 14.15], [0.0, 1.13, 14.15], [0.0, 0.0, 15.75], [1.6, 3.4, 15.75], [1.6, 2.26, 17.35], [0.0, 1.13, 17.35], [0.0, 0.0, 18.95], [1.6, 3.4, 18.95], [1.6, 2.26, 20.56], [0.0, 1.13, 20.56], [0.0, 0.0, 22.16], [1.6, 3.4, 22.16], [-4.8, 6.79, 23.76], [0.0, 1.13, 23.76], [-6.4, 4.53, 25.35], [1.61, 3.4, 25.38], [-4.79, 6.78, 26.98], [-0.01, 1.15, 26.95], [-0.08, 0.1, 28.57], [1.63, 3.48, 28.58], [-1.6, 2.03, 8.08], [0.0, 5.61, 7.61], [0.0, 4.53, 9.33], [-1.6, 3.43, 9.35], [-1.6, 2.26, 10.96], [0.0, 5.66, 10.95], [0.0, 4.53, 12.55], [-1.6, 3.4, 12.55], [-1.6, 2.26, 14.15], [0.0, 5.66, 14.15], [0.0, 4.53, 15.75], [-1.6, 3.4, 15.75], [-1.6, 2.26, 17.35], [0.0, 5.66, 17.35], [0.0, 4.53, 18.95], [-1.6, 3.4, 18.95], [-1.6, 2.26, 20.56], [0.0, 5.66, 20.56], [0.0, 4.53, 22.16], [-1.6, 3.4, 22.16], [-1.6, 2.26, 23.76], [0.0, 5.65, 23.76], [-0.01, 4.52, 25.36], [-1.6, 3.39, 25.37], [-1.6, 2.26, 26.96], [-0.0, 5.65, 26.97], [0.04, 4.52, 28.51], [-1.67, 3.16, 28.72], [2.41, 3.42, 42.86], [-2.33, 3.37, 42.87], [0.07, 1.69, 42.04], [0.02, 5.1, 42.04], [-4.76, 3.39, 41.1], [-3.16, 5.65, 41.1], [-1.46, 2.75, 40.23], [1.54, 4.02, 40.22], [-0.77, 5.65, 39.32], [-5.55, 5.64, 39.32], [-3.18, 3.97, 38.56], [-3.13, 7.33, 38.56], [-1.56, 1.12, 37.56], [0.05, 3.39, 37.56], [-4.73, 5.06, 36.61], [-1.58, 6.23, 36.61], [-3.96, 7.91, 35.76], [-2.36, 3.38, 35.76], [0.02, 1.7, 34.92], [0.07, 5.06, 34.92], [-4.75, 3.39, 34.0], [-3.15, 5.64, 33.98], [-1.58, 2.83, 32.98], [1.66, 3.98, 32.99], [-0.78, 5.69, 32.24], [-5.52, 5.63, 32.26], [-3.25, 3.92, 31.13], [-3.12, 7.31, 31.24], [-1.51, 1.13, 30.42], [0.07, 3.41, 30.61], [-4.79, 5.75, 29.54], [-1.58, 5.7, 29.51]], "largest_force_eV_per_A": 0.063}, "notes_on_the_results": {"warnings": ["The slab of BP carries a field, by which its levels are put 0.23 eV lower at the interface than in its middle. The values are less sure for that."]}, "run_times": ["structure search with the learned potential PET-MAD and D3 (116 atoms): 336 s on 16 vCPUs (AMD EPYC).", "r²SCAN+rVV10 potentials and edges of a bulk crystal in our DFT code (2 atoms): 6 s on 16 vCPUs (Intel Xeon).", "HSE06 band edges of a bulk crystal in our DFT code (2 atoms): 7 s on 16 vCPUs (Intel Xeon).", "r²SCAN+rVV10 relaxation of a slab in our DFT code, 3 runs (32 to 116 atoms): 62 to 303 s each on 16 vCPUs (AMD EPYC, Intel Xeon).", "r²SCAN+rVV10 single point of a slab in our DFT code, 3 runs (32 to 116 atoms): 44 to 178 s each on 16 vCPUs (AMD EPYC, Intel Xeon)."]}